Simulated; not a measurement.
{"formula": "Sr5Sn2Sb6", "space_group": "Pbam", "property": "Bader charges", "method": {"name": "r²SCAN+rVV10, with Bader's analysis of the density", "program": "our DFT code", "known_error": "In our tests on over 100 crystals, our DFT code's and VASP's mean charges of an element differed by 0.01 e in the median, and by about 0.3 e at most, in perchlorates, where our DFT code's match a calculation with all the electrons."}, "notes": ["Sites are numbered by element in the order of the structure's list, and are given only where an element's atoms differ by 0.05 e or more.", "A Bader charge is not an oxidation state: in a salt it's usually smaller, and in an alloy it also counts how the atoms share the space.", "Our own script averages the atoms' charges, and gives any maximum of the density on a bond between two like atoms of a non-metal or metalloid to those atoms.", "The values leave out spin–orbit coupling.", "The remaining notes are on the crystal's structure and ground state.", "The ground state's band edges weren't searched for again with spin–orbit coupling, so its gap with that may be too wide. The ground state's two gaps alone don't show whether spin–orbit coupling has inverted the bands."], "caution": "The crystal's structure or ground state is in some doubt; see the notes after the results.", "structure": {"cell": {"a": 13.239, "b": 14.817, "c": 4.546}, "sites": [["Sr", "2a", 0, 0, 0], ["Sr", "4g", 0.1261, 0.2441, 0], ["Sr", "4g", 0.1335, 0.5657, 0], ["Sn", "4h", 0.2122, 0.8924, 0.5], ["Sb", "4g", 0.1254, 0.7992, 0], ["Sb", "4h", 0.0733, 0.4002, 0.5], ["Sb", "4h", 0.1689, 0.0802, 0.5]], "relaxed_in": "r²SCAN+rVV10", "starting_structure": "a guess, made by putting other elements into another crystal's structure, and relaxing or resizing it with learned potentials"}, "values": {"mean_charges_e": {"Sr": 1.41, "Sn": 0.19, "Sb": -1.24}, "charges_of_unlike_sites_e": {"Sb1": -0.95, "Sb2": -1.32, "Sb3": -1.46}, "mean_basin_volumes_Å3": {"Sr": 21.1, "Sn": 29.4, "Sb": 47.0}}, "ground_state": {"method": "r²SCAN+rVV10", "program": "our DFT code", "energy_above_hull_meV_per_atom": 0, "magnetic_order": "none"}, "notes_on_the_results": {"notes": ["The remaining notes are on the crystal's structure and ground state.", "In r²SCAN+rVV10, a gap as narrow as this crystal's is often half the real one, or less."]}, "run_times": {"this_property": ["Our DFT code, r²SCAN+rVV10 single point with Bader charges (26 atoms, 60 k-points): 45 s on 16 vCPUs (Intel Xeon)."]}}